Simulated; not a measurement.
{"formula": "Ba3PrInS6", "space_group": "R-3c", "property": "effective masses", "method": {"name": "r²SCAN+rVV10 without spin–orbit coupling or phonons, as the bare bands' conductivity masses, averaged over each edge's carriers at 300 K", "program": "Our DFT code and BoltzTraP2 26.3.1", "known_error": "We have no test with 4f electrons in the core, and in our tests against HSE06 with spin–orbit coupling, r²SCAN's mean masses were 8% off for the electrons of 12 semiconductors and 13% off for the holes of nine, which were mostly too light."}, "notes": ["A carrier's mass is the harmonic mean over directions.", "The distance to the next band is the least at one k-point, among the states within 0.1 eV of the edge.", "Spin–orbit coupling on its heavy atoms can change the masses markedly.", "Real 4f levels, which are left out, can lie within the gap, and then take the place of a band edge.", "Coordinates of k are in the reciprocal axes of the conventional cell.", "The remaining notes are on the crystal's structure and ground state.", "Pr is calculated as trivalent, with its 4f electrons held in the core, so their moment and levels are left out. Its PAW file is pslibrary's, regenerated with an added f projector that was set by agreement with VASP.", "The gap in r²SCAN+rVV10 is usually too narrow, but the 4f levels that are left out, above all Pr's and Tb's, can really lie inside a wide gap, and make the real one narrower still."], "values": {"electron_mass_mₑ": 0.58, "electron_masses_by_direction_mₑ": {"in the ab plane": 0.77, "along c": 0.39}, "electron_density_of_states_mass_mₑ": 0.54, "effective_density_of_conduction_states_at_300_K_per_cm3": 1e+19, "conduction_bottom_at": "Γ", "distance_to_the_next_conduction_band_eV": 0.17, "hole_mass_mₑ": 2.3, "hole_masses_by_direction_mₑ": {"in the ab plane": 2.0, "along c": 3.4}, "hole_density_of_states_mass_mₑ": 7.2, "effective_density_of_valence_states_at_300_K_per_cm3": 4.9e+20, "valence_top_at": "zone-boundary point k = (0.5, 0.5, 0)", "distance_to_the_next_valence_band_eV": 0.0}, "structure": {"cell": {"a": 12.134, "c": 14.076}, "sites": [["Ba", "18e", 0.3787, 0, 0.25], ["Pr", "6a", 0, 0, 0.25], ["In", "6b", 0, 0, 0], ["S", "36f", 0.0269, 0.1862, 0.387]], "relaxed_in": "r²SCAN+rVV10", "starting_structure": "a guess, made by putting other elements into another crystal's structure, and relaxing or resizing it with learned potentials"}, "ground_state": {"method": "r²SCAN+rVV10", "program": "our DFT code", "energy_above_hull_meV_per_atom": 0, "magnetic_order_without_4f_moments": "none"}, "run_times": {"this_property": ["Our DFT code, r²SCAN+rVV10 single point with band energies, 6 runs (22 atoms, 3×3×3 k-mesh): from 15 s (bands at 16 k-points) to 82 s (bands at 320 k-points) on 16 vCPUs (Intel Xeon), summing to 5.2 min.", "BoltzTraP2, band interpolation and Boltzmann transport (22 atoms, 13 bands, 596 irreducible k-points): 18 s on 4 vCPUs (Intel Xeon).", "Together these used 85 vCPU-minutes."]}}